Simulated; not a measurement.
{"series": "N₂ molecules in amorphous In–Ga–Zn oxide (In:Ga:Zn = 2:3:1)", "what_changes": "the site", "about": "These values are gathered from the members' own records, and the series may have further members that aren't given here. A pair of members is compared in the methods that have both. The methods disagree on it if two put it in opposite orders, each by more than any stated margin, and it's otherwise too close to tell if one is within that margin. Signs are counted likewise. A percentage is null where the mean size is within the margin. Agreement between methods doesn't show that they're right.", "quantities": [{"quantity": "the barrier of the lowest hop found at charge 0 (N₂ moves to another place), in eV", "methods_and_checks": ["Plane-wave PAW DFT in our DFT code, in periodic amorphous cells of about 72 metal atoms that a learned potential quenched and r²SCAN relaxed. r²SCAN found the structures, and the hybrids are single points there. DD-PBE0 has 1/ε∞ of exact exchange, and HISS is a double range-separated hybrid. Each site is an O that was chosen beside its cell's widest void. \"HSE06, relaxed\" is no single point, but has each structure converged again in HSE06. At each charge DFT relaxed starting structures about the site. Where a first round of those gave a form of the wanted sort, with an even number of electrons, a learned potential proposed more. The lowest form of that sort was taken, which needn't be the lowest in the cell. Where hops were searched, it then settled, step by step, into any lower minimum that it reaches with its charge kept, either over less than 0.2 eV or, if that minimum is no hop away, by a way no higher than its lowest hop. The film wasn't annealed about it. Only whole, neutral N₂ was searched. The first starts lay within about 3.5 Å of the chosen O, and were followed wherever they relaxed to. No dispersion correction was added, which would lower a molecule's energy in the film. Its turning and rattling are treated as harmonic vibrations, which is crude in a wide void. A hop moves the defect by over 1.5 Å, or changes which anions are bonded to each other. It keeps its charge all the way, and in r²SCAN has a barrier back of at least 0.15 eV. Ways on which the charge leaves for a band weren't aimed at, and don't count. A hop may only cross the void that it's in, and leaving that can take several times as much, so the lowest doesn't show how mobile it is. It starts beside its cell's widest void, so the barriers to leaving that are probably higher than those between narrower places. A hop's barrier is r²SCAN's highest saddle over the start, with no zero-point energy or correction for images. Where it has several, those within 0.1 eV of that one were tested too, and some lower ones, as where its prefactor is large. Its rate adds the waiting time over any of them that lengthens the wait by a quarter or more in some method. An untested one may still be the slowest. A rate is along that one way, and counts no time in any minimum but the start. A hop's end may fall further. A single hop may be undone, so these aren't the activation energies of diffusion. A hop is a site's lowest of its sort in r²SCAN, even where the defect would sooner ionise. A site has no value where none of that sort was converged, and may have none where its search suggests a lower one, so those that have one needn't be typical. Nor has it one in a method in which the hop is shallow, with a filled level at its start or a counted saddle over the conduction edge or within 0.3 eV of it. Of a site's hops that end with the same sort of bonds among anions, only the lowest counts, and none does where a lower way was left unjoined. At 14 sites of seven such defects in two compositions, r²SCAN's search was repeated with about twice the starts and paths. Two, of F and Cl in an O's place, found lower starts and hadn't ended. Of the others' 14 lowest barriers, eight stayed within 0.05 eV, and six fell, by 3 to 23%, so a lower hop is often missed. Converged again in cells four times as large, in r²SCAN at the lower cutoff, 13 barriers moved by 0.06 eV (root mean square; 4% of their mean), and one of them by about 20%. Another, which moves 26 atoms, didn't converge there. At the same structures, 94 r²SCAN barriers, none of them O₂'s, differed in VASP by 0.05 eV (root mean square; 4% of their mean), and the oxide ion's by 9%. Against the RPA at the same structures, 131 barriers of F, Cl, N₂ and the oxide ion differed by 8% in r²SCAN, 4% in HSE06, 5% in DD-PBE0 and 14% in HISS (root mean squares, over their mean of 1.3 eV). These defects' prefactors weren't tested, and nor was the harmonic approximation. We know of no measured barrier or rate that is surely this defect's, so these values are unchecked."], "members": [{"member": "cell 1, site 120", "r²SCAN": 3.04, "HSE06": 3.08, "DD-PBE0": 3.09, "HISS": 3.14, "HSE06, relaxed": 3.05}, {"member": "cell 2, site 138", "r²SCAN": 2.34, "HSE06": 2.61, "DD-PBE0": 2.66, "HISS": 2.87, "HSE06, relaxed": 2.59}, {"member": "cell 3, site 113", "r²SCAN": 2.65, "HSE06": 2.74, "DD-PBE0": 2.76, "HISS": 2.94, "HSE06, relaxed": 2.76}, {"member": "cell 4, site 130", "note": "It starts from a lower form than the first search's, into which it settled.", "r²SCAN": 2.17, "HSE06": 2.12, "DD-PBE0": 2.09, "HISS": 2.07, "HSE06, relaxed": 2.1}, {"member": "cell 5, site 73", "r²SCAN": 1.52, "HSE06": 1.44, "DD-PBE0": 1.41, "HISS": 1.38, "HSE06, relaxed": 1.44}, {"member": "cell 6, site 112", "r²SCAN": 1.03, "HSE06": 1.2, "DD-PBE0": 1.18, "HISS": 1.14, "HSE06, relaxed": 1.2}, {"member": "cell 7, site 109", "r²SCAN": 1.6, "HSE06": 1.73, "DD-PBE0": 1.77, "HISS": 1.93}, {"member": "cell 8, site 99", "r²SCAN": 1.69, "HSE06": 1.69, "DD-PBE0": 1.67, "HISS": 1.62, "HSE06, relaxed": 1.69}], "agreement": {"margin": 0.05, "all methods": {"on_each_member's_sign": {"agree": 8, "disagree": 0}, "on_each_pair's_order": {"agree": 27, "disagree": 1}}, "HSE06 against r²SCAN": {"on_each_member's_sign": {"agree": 8, "disagree": 0}, "on_each_pair's_order": {"agree": 27, "disagree": 0, "too_close_to_tell": 1}, "mean_difference": 0.0713, "mean_absolute_difference_as_percent_of_the_mean_size": 5.2, "mean_absolute_difference_in_changes_between_members_as_percent_of_their_mean_size": 17.8}, "DD-PBE0 against r²SCAN": {"on_each_member's_sign": {"agree": 8, "disagree": 0}, "on_each_pair's_order": {"agree": 27, "disagree": 1}, "mean_difference": 0.0737, "mean_absolute_difference_as_percent_of_the_mean_size": 6.3, "mean_absolute_difference_in_changes_between_members_as_percent_of_their_mean_size": 21.5}, "HISS against r²SCAN": {"on_each_member's_sign": {"agree": 8, "disagree": 0}, "on_each_pair's_order": {"agree": 27, "disagree": 1}, "mean_difference": 0.131, "mean_absolute_difference_as_percent_of_the_mean_size": 10.4, "mean_absolute_difference_in_changes_between_members_as_percent_of_their_mean_size": 35.4}, "HSE06, relaxed against r²SCAN": {"on_each_member's_sign": {"agree": 7, "disagree": 0}, "on_each_pair's_order": {"agree": 21, "disagree": 0}, "mean_difference": 0.0557, "mean_absolute_difference_as_percent_of_the_mean_size": 4.8, "mean_absolute_difference_in_changes_between_members_as_percent_of_their_mean_size": 17.7}}}, {"quantity": "the formation energy at charge 0, in eV", "methods_and_checks": ["Plane-wave PAW DFT in our DFT code, in periodic amorphous cells of about 72 metal atoms that a learned potential quenched and r²SCAN relaxed. r²SCAN found the structures, and the hybrids are single points there. DD-PBE0 has 1/ε∞ of exact exchange, and HISS is a double range-separated hybrid. Each site is an O that was chosen beside its cell's widest void. \"HSE06, relaxed\" is no single point, but has each structure converged again in HSE06. At each charge DFT relaxed starting structures about the site. Where a first round of those gave a form of the wanted sort, with an even number of electrons, a learned potential proposed more. The lowest form of that sort was taken, which needn't be the lowest in the cell. Where hops were searched, it then settled, step by step, into any lower minimum that it reaches with its charge kept, either over less than 0.2 eV or, if that minimum is no hop away, by a way no higher than its lowest hop. The film wasn't annealed about it. Only whole, neutral N₂ was searched. The first starts lay within about 3.5 Å of the chosen O, and were followed wherever they relaxed to. No dispersion correction was added, which would lower a molecule's energy in the film. Its turning and rattling are treated as harmonic vibrations, which is crude in a wide void. A formation energy counts from the free molecule at rest. A site that has no such form, as one that traps nothing, has no value. At 30 sites of ten such defects in three compositions, r²SCAN's search was repeated with up to twice the starts and other random shakes. Of their 55 forms, 51 kept their energy within 0.05 eV. The other four differed by 0.3 to 0.5 eV (20 to 35% of r²SCAN's mean gap), two each way, so a search can miss a lower form. In cells four times as large, relaxed again in r²SCAN at the lower cutoff and with no new search, 55 formation energies moved by 0.13 eV, and 39 levels by 0.12 (root mean squares; both about 9% of that gap). Those of charged added O, of two holes and of two trapped electrons moved by up to 0.5. At the same structures, 16 r²SCAN levels differed in VASP by 0.04 eV, and 47 formation energies by 0.08 (root mean squares; 3 and 6% of that gap). No energy or level of this defect in an amorphous film was compared with a measurement, so those and their trends with composition are unchecked."], "members": [{"member": "cell 1, site 120", "r²SCAN": 1.0, "HSE06": 1.39, "DD-PBE0": 1.36, "HISS": 1.31, "HSE06, relaxed": 1.38}, {"member": "cell 2, site 138", "r²SCAN": 1.21, "HSE06": 1.63, "DD-PBE0": 1.61, "HISS": 1.54, "HSE06, relaxed": 1.62}, {"member": "cell 3, site 113", "r²SCAN": 0.95, "HSE06": 1.33, "DD-PBE0": 1.29, "HISS": 1.19, "HSE06, relaxed": 1.34}, {"member": "cell 4, site 130", "note": "A form of it settled lower while its hops were searched.", "r²SCAN": 1.01, "HSE06": 1.48, "DD-PBE0": 1.45, "HISS": 1.41, "HSE06, relaxed": 1.49}, {"member": "cell 5, site 73", "r²SCAN": 1.27, "HSE06": 1.69, "DD-PBE0": 1.68, "HISS": 1.68, "HSE06, relaxed": 1.69}, {"member": "cell 6, site 112", "r²SCAN": -0.02, "HSE06": 0.21, "DD-PBE0": 0.2, "HISS": 0.17, "HSE06, relaxed": 0.21}, {"member": "cell 7, site 109", "r²SCAN": 1.92, "HSE06": 2.31, "DD-PBE0": 2.25, "HISS": 2.15}, {"member": "cell 8, site 99", "r²SCAN": 0.97, "HSE06": 1.41, "DD-PBE0": 1.39, "HISS": 1.37, "HSE06, relaxed": 1.43}], "agreement": {"margin": 0.05, "all methods": {"on_each_member's_sign": {"agree": 7, "disagree": 0, "too_close_to_tell": 1}, "on_each_pair's_order": {"agree": 23, "disagree": 0, "too_close_to_tell": 5}}, "HSE06 against r²SCAN": {"on_each_member's_sign": {"agree": 7, "disagree": 0, "too_close_to_tell": 1}, "on_each_pair's_order": {"agree": 23, "disagree": 0, "too_close_to_tell": 5}, "mean_difference": 0.392, "mean_absolute_difference_as_percent_of_the_mean_size": 37.6, "mean_absolute_difference_in_changes_between_members_as_percent_of_their_mean_size": 13.2}, "DD-PBE0 against r²SCAN": {"on_each_member's_sign": {"agree": 7, "disagree": 0, "too_close_to_tell": 1}, "on_each_pair's_order": {"agree": 23, "disagree": 0, "too_close_to_tell": 5}, "mean_difference": 0.365, "mean_absolute_difference_as_percent_of_the_mean_size": 35.0, "mean_absolute_difference_in_changes_between_members_as_percent_of_their_mean_size": 14.1}, "HISS against r²SCAN": {"on_each_member's_sign": {"agree": 7, "disagree": 0, "too_close_to_tell": 1}, "on_each_pair's_order": {"agree": 23, "disagree": 0, "too_close_to_tell": 5}, "mean_difference": 0.314, "mean_absolute_difference_as_percent_of_the_mean_size": 30.1, "mean_absolute_difference_in_changes_between_members_as_percent_of_their_mean_size": 18.2}, "HSE06, relaxed against r²SCAN": {"on_each_member's_sign": {"agree": 6, "disagree": 0, "too_close_to_tell": 1}, "on_each_pair's_order": {"agree": 16, "disagree": 0, "too_close_to_tell": 5}, "mean_difference": 0.396, "mean_absolute_difference_as_percent_of_the_mean_size": 43.1, "mean_absolute_difference_in_changes_between_members_as_percent_of_their_mean_size": 21.2}}}]}